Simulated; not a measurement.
{"material": "Pnma BaSi₂O₅(100) on Fm-3m BaO(100)", "family": "junctions of semiconductors and insulators", "design": {"substrate": "BaO", "film": "BaSi2O5", "fit": 1}, "method": "One abrupt interface between two stoichiometric slabs in vacuum, at 0 K, with the film strained to the substrate. Indices are on the axes of each space group's standard setting. Each crystal was relaxed beforehand in r²SCAN+rVV10 in VASP. The learned potential PET-MAD ranked its faces and endings, and with D3 chose the arrangement, and but for magnetic metals and some other magnets set the film's thinning and inner displacements and each slab's far face, which DFT holds as they are. r²SCAN+rVV10 in our DFT code (PAW, 480 eV, dipole correction) relaxed up to 6 Å on each side of the interface, and the same atoms of each slab alone, for up to three pairs of endings. The values are those of the pair with the highest work of separation less the cost of its two cuts, which is the potential's less what the bare slabs gain in DFT. Band edges are those of the unstrained bulk crystals in HSE06, plus any spin–orbit shift from r²SCAN in VASP, lined up by the atoms' potentials in each slab's middle, and followed to the interface along any field there.", "check_against_measurements": {"summary": "The valence offsets were compared with published measurements on 103 pairs, whatever face was measured, and the conduction offsets on 40, many of them derived from measured gaps. They were 0.91 and 0.93 eV off (root mean square). Half of the valence offsets were within 0.38 eV, but 19 missed by over 1 eV, and the worst by 3.9 eV. Sorted afterwards, those with a face that is said to be made neutral by a partly filled plane, or with a warning of a field, did no better than predicting no change, and those with a gap of over 6 eV were about 1.2 eV off. The work and the dipole are unchecked. About a fifth of the library was added after this comparison: most of its magnets, ordered alloys and semimetals, every crystal of over 24 atoms, and those with Pr, Nd or a noble gas.", "properties": {"valence offset": {"bar": "missed, with a mean error in a change of 0.92 eV, against a bar of 0.35 and 1.76 for predicting no change", "least_change_taken_as_resolved": "0.95 eV"}, "conduction offset": {"bar": "missed, with a mean error in a change of 0.70 eV, against a bar of 0.35 and 1.42 for predicting no change", "least_change_taken_as_resolved": "0.95 eV"}}}, "known_limit": "Our DFT code often warns that a k-mesh, which is shifted off Γ, lacks the crystal's symmetry. For 107 bulk crystals with that warning, the HSE06 gaps were within 0.1 eV of VASP's. Its effect on the slabs is untested.", "warnings": ["Only those faces of BaSi₂O₅ that have small cells were tried, so it may have one of lower energy.", "Nothing tests how far the two crystals would react in time, or whether this interface could be grown. Other faces, endings or oxygen contents can give very different values."], "substrate": {"formula": "BaO", "space_group": "Fm-3m", "lattice_lengths_A": [5.516, 5.516, 5.516], "face": "(100)", "cells_in_the_ending": 1, "outer_planes_before_relaxing": "BaO, BaO at 2.8 Å", "on_the_relaxed_bare_face": "each element's outermost atom lies at a depth of 0.0 Å for Ba and 0.1 Å for O", "hse06_gap_eV": 3.23, "r2scan_rvv10_gap_without_spin_orbit_coupling_eV": 2.27, "spin_orbit_coupling_included": true, "bare_ionisation_energy_eV": 4.07, "bare_electron_affinity_eV": 0.85}, "film": {"formula": "BaSi2O5", "space_group": "Pnma", "lattice_lengths_A": [13.518, 7.658, 4.581], "face": "(100)", "cells_in_the_ending": 1, "outer_planes_before_relaxing": "Ba, O₂ at 0.6 Å, Si₂O at 1.8 Å, O₂ at 2.4 Å", "on_the_relaxed_bare_face": "each element's outermost atom lies at a depth of 0.0 Å for Ba, 0.3 Å for O and 1.6 Å for Si", "note": "The lattice lengths are the unstrained crystal's, and the bare levels the strained film's.", "hse06_gap_eV": 6.68, "r2scan_rvv10_gap_without_spin_orbit_coupling_eV": 5.45, "spin_orbit_coupling_included": true, "bare_ionisation_energy_eV": 6.11, "bare_electron_affinity_eV": -0.57}, "fit": "3 cells of BaSi₂O₅(100) on 7 of BaO(100), with [01-1] along [01-3], in 106.5 Å² and 242 atoms; the film is strained by +3.6% and −2.3% in the plane and −0.3% along its normal", "values": {"valence_offset_eV": -2.22, "conduction_offset_eV": 1.24, "work_of_separation_J_per_m2": 0.55, "shortest_distance_across_A": 2.57, "interface_dipole_eV": -0.18, "alignment": "straddling (type I), with the lower conduction edge in BaO and the higher valence edge in BaO"}, "standard_errors": {}, "definitions": {"valence_offset_eV": "The film's valence edge less the substrate's.", "conduction_offset_eV": "The film's conduction edge less the substrate's.", "work_of_separation_J_per_m2": "The energy to part the interface into two relaxed slabs, with the film still strained.", "shortest_distance_across_A": "The shortest distance between an atom of the substrate and one of the film.", "interface_dipole_eV": "How far joining raises the film's levels against the substrate's, from where a common vacuum level puts them."}, "search": ["the learned potential PET-MAD, with D3's dispersion, relaxed 32 placings, and has a work of separation of 0.62 J/m² for this one", "BaO ends, before relaxing and in one cell of its face, in BaO, BaO at 2.8 Å", "BaSi₂O₅ ends, before relaxing and in one cell of its face, in Ba, O₂ at 0.6 Å, Si₂O at 1.8 Å, O₂ at 2.4 Å"], "other_endings": [], "bonding": "shortest distance across 2.57 Å (Ba–O, the film's atom first); contacts within 1.17 times their covalent radii and 0.7 Å of both atoms' shortest: Ba–O 2.8 per nm² at 2.57–2.65 Å, O–Ba 4.7 per nm² at 2.94–3.13 Å", "structure": {"cell_A": [[3.901, 7.801, 0.0], [-11.702, 3.901, 0.0], [0.0, 0.0, 51.2]], "symbols": "Ba O Ba O Ba O Ba O Ba O Ba O Ba O Ba O Ba O Ba O Ba O Ba O Ba O Ba O Ba O Ba O Ba O Ba O Ba O Ba O Ba O Ba O Ba O Ba O Ba O Ba O Ba O Ba O Ba O Ba O Ba O Ba O Ba O Ba O Ba O Ba O Ba O Ba O Ba O Ba O Ba O Ba O Ba O Ba O Ba O Ba O Ba O Ba O Ba O Ba O O O Si Si O O O O Si Si O O O Ba Ba O O O Si Si O O O O Si Si O O O Ba Ba O O O Si Si O O O O Si Si O O O Ba Ba O O O Si Si O O O O Si Si O O O Ba Ba O O O Si Si O O O O Si Si O O O Ba Ba O O O Si Si O O O O Si Si O O O Ba Ba O O O Si Si O O O O Si Si O O O Ba Ba O O O Si Si O O O O Si Si O O O Ba Ba O O O Si Si O O O O Si Si O O O Ba", "substrate_atoms": 98, "positions_from_the_learned_potential_A": [[-7.8, 7.8, 6.79], [-5.86, 5.84, 6.93], [-5.85, 5.85, 9.52], [-7.81, 7.81, 9.46], [-7.8, 7.8, 12.3], [-5.85, 5.85, 12.3], [-5.85, 5.85, 15.06], [-7.8, 7.8, 15.06], [-7.8, 7.8, 17.81], [-5.85, 5.85, 17.81], [-5.82, 5.87, 20.61], [-7.86, 7.84, 20.62], [-7.85, 3.76, 23.24], [-5.84, 6.06, 23.14], [-7.8, 11.7, 6.79], [-5.86, 9.74, 6.93], [-5.85, 9.76, 9.52], [-0.01, 0.0, 9.46], [-7.8, 11.7, 12.3], [-5.85, 9.75, 12.3], [-5.85, 9.75, 15.06], [-7.8, 11.7, 15.06], [3.9, 7.8, 17.81], [-5.85, 9.75, 17.81], [-5.84, 9.71, 20.55], [-0.0, 0.01, 20.68], [-7.65, 7.98, 23.34], [-5.92, 9.85, 23.07], [-3.9, 7.8, 6.79], [-1.96, 5.84, 6.93], [-1.95, 5.85, 9.52], [-3.91, 7.81, 9.46], [-3.9, 7.8, 12.3], [-1.95, 5.85, 12.3], [-1.95, 5.85, 15.06], [-3.9, 7.8, 15.06], [-3.9, 7.8, 17.81], [-1.95, 5.85, 17.81], [-1.96, 5.86, 20.6], [-3.85, 7.8, 20.52], [-3.82, 3.95, 23.37], [-1.94, 5.78, 23.17], [-7.8, 3.9, 6.79], [-1.96, 9.74, 6.93], [-5.85, 1.95, 9.52], [-7.81, 3.9, 9.46], [-7.8, 3.9, 12.3], [-1.95, 9.75, 12.3], [-1.95, 9.75, 15.06], [-7.8, 3.9, 15.06], [-7.8, 3.9, 17.81], [-1.95, 9.75, 17.81], [-1.98, 9.73, 20.6], [-7.79, 3.89, 20.59], [-3.89, 7.56, 23.7], [-5.88, 2.01, 23.37], [-0.0, 3.9, 6.79], [-9.76, 5.84, 6.93], [-9.75, 5.85, 9.52], [-0.01, 3.9, 9.46], [-0.0, 3.9, 12.3], [-9.75, 5.85, 12.3], [-9.75, 5.85, 15.06], [-0.0, 3.9, 15.06], [-0.0, 3.9, 17.81], [-9.75, 5.85, 17.81], [-9.72, 5.83, 20.64], [0.06, 3.87, 20.61], [-7.79, 11.67, 23.5], [-9.67, 5.79, 23.41], [-0.0, 7.8, 6.79], [1.95, 5.84, 6.93], [1.95, 5.85, 9.52], [-0.01, 7.81, 9.46], [-0.0, 7.8, 12.3], [1.95, 5.85, 12.3], [1.95, 5.85, 15.06], [-0.0, 7.8, 15.06], [-0.0, 7.8, 17.81], [1.95, 5.85, 17.81], [1.94, 5.86, 20.65], [-0.01, 7.83, 20.58], [-0.09, 3.7, 23.31], [1.82, 6.02, 23.39], [-3.9, 3.9, 6.79], [-1.96, 1.94, 6.93], [-1.95, 1.95, 9.52], [-3.91, 3.9, 9.46], [-3.9, 3.9, 12.3], [-1.95, 1.95, 12.3], [-1.95, 1.95, 15.06], [-3.9, 3.9, 15.06], [-3.9, 3.9, 17.81], [-1.95, 1.95, 17.81], [-1.94, 1.94, 20.53], [-3.92, 3.91, 20.7], [-0.02, 7.94, 23.26], [-1.98, 2.02, 23.07], [-1.36, 1.95, 44.41], [-10.64, 4.88, 44.09], [2.46, 7.24, 44.06], [-8.14, 5.23, 43.11], [-7.03, 6.37, 42.81], [-9.69, 4.85, 42.83], [-0.49, 3.29, 42.28], [-3.06, 1.69, 42.3], [-10.19, 5.7, 41.51], [-7.6, 7.13, 41.47], [-2.53, 0.88, 40.98], [0.13, 2.5, 40.99], [-0.98, 1.33, 40.7], [0.4, 3.31, 39.67], [-8.57, 8.83, 39.66], [-8.54, 5.91, 39.1], [-1.57, 2.24, 37.93], [-10.51, 4.84, 37.36], [2.35, 7.14, 37.38], [-9.15, 6.84, 36.35], [-7.59, 7.26, 36.05], [-10.25, 5.68, 36.05], [0.07, 2.5, 35.55], [-2.49, 1.01, 35.55], [-9.64, 4.91, 34.74], [-7.09, 6.4, 34.74], [-3.1, 1.78, 34.25], [-0.44, 3.35, 34.24], [-2.0, 2.95, 33.94], [0.4, 3.24, 32.91], [-8.56, 8.75, 32.93], [-8.73, 6.15, 32.36], [-1.39, 2.01, 31.2], [-10.6, 4.91, 30.61], [2.33, 7.17, 30.57], [-8.2, 5.21, 29.55], [-7.09, 6.39, 29.31], [-9.77, 4.8, 29.28], [-0.61, 3.34, 28.66], [-3.06, 1.79, 28.69], [-10.35, 5.65, 28.0], [-7.71, 7.16, 28.01], [-2.56, 0.98, 27.36], [0.04, 2.54, 27.4], [-1.06, 1.44, 26.94], [0.53, 3.35, 26.14], [-8.41, 8.72, 26.06], [-8.68, 5.82, 25.9], [-3.96, 5.85, 44.41], [-1.54, 4.88, 44.09], [-4.04, 3.33, 44.06], [0.96, 5.23, 43.11], [2.07, 6.37, 42.81], [-0.59, 4.85, 42.83], [-3.09, 7.19, 42.28], [-5.66, 5.59, 42.3], [-1.09, 5.7, 41.51], [1.5, 7.13, 41.47], [-5.13, 4.78, 40.98], [-2.47, 6.4, 40.99], [-3.58, 5.23, 40.7], [-2.2, 7.21, 39.67], [0.53, 8.83, 39.66], [0.56, 5.91, 39.1], [-4.17, 6.14, 37.93], [-1.41, 4.84, 37.36], [-4.15, 3.24, 37.38], [-0.04, 6.84, 36.35], [1.51, 7.26, 36.05], [-1.15, 5.68, 36.05], [-2.53, 6.4, 35.55], [-5.09, 4.91, 35.55], [-0.54, 4.91, 34.74], [2.01, 6.4, 34.74], [-5.7, 5.68, 34.25], [-3.04, 7.25, 34.24], [-4.6, 6.85, 33.94], [-2.2, 7.14, 32.91], [0.54, 8.75, 32.93], [0.37, 6.15, 32.36], [-3.99, 5.91, 31.2], [-1.45, 5.06, 30.49], [-4.07, 3.26, 30.65], [0.94, 5.26, 29.36], [2.1, 6.4, 29.22], [-0.65, 4.9, 29.15], [-3.13, 7.2, 28.73], [-5.68, 5.73, 28.81], [-1.17, 5.75, 27.83], [1.59, 7.26, 27.93], [-5.2, 4.88, 27.49], [-2.6, 6.46, 27.37], [-3.68, 5.28, 27.09], [-2.44, 7.37, 26.1], [0.38, 8.69, 26.11], [0.9, 5.84, 25.84], [-6.56, 9.75, 44.41], [-4.14, 8.78, 44.09], [-6.64, 7.24, 44.06], [-1.64, 9.13, 43.11], [-4.43, 2.46, 42.81], [-3.19, 8.75, 42.83], [-9.59, 3.29, 42.28], [-8.26, 9.49, 42.3], [-3.69, 9.6, 41.51], [-5.0, 3.23, 41.47], [-7.73, 8.68, 40.98], [-5.07, 10.3, 40.99], [-6.18, 9.13, 40.7], [-8.7, 3.31, 39.67], [-5.97, 4.93, 39.66], [-5.94, 2.01, 39.1], [-6.77, 10.04, 37.93], [-4.01, 8.74, 37.36], [-6.75, 7.14, 37.38], [-6.55, 2.94, 36.35], [-4.99, 3.35, 36.05], [-3.75, 9.58, 36.05], [-5.13, 10.3, 35.55], [-7.69, 8.81, 35.55], [-3.14, 8.81, 34.74], [-4.49, 2.5, 34.74], [-8.3, 9.58, 34.25], [-9.54, 3.35, 34.24], [-7.2, 10.75, 33.94], [-8.7, 3.24, 32.91], [-5.96, 4.84, 32.93], [-6.13, 2.24, 32.36], [-6.59, 9.81, 31.2], [-4.04, 8.82, 30.63], [-6.86, 7.22, 30.63], [-1.62, 9.13, 29.59], [-4.39, 2.5, 29.32], [-3.18, 8.72, 29.31], [-9.68, 3.27, 28.72], [-8.23, 9.59, 28.67], [-3.68, 9.67, 28.07], [-5.01, 3.36, 28.09], [-7.64, 8.69, 27.44], [-5.09, 10.26, 27.47], [-6.06, 8.97, 27.28], [-8.7, 3.24, 26.14], [-6.17, 4.83, 26.26], [-5.91, 2.07, 25.96]], "relaxed_positions_A": [[-7.8, 7.8, 6.79], [-5.86, 5.84, 6.93], [-5.85, 5.85, 9.52], [-7.81, 7.81, 9.46], [-7.8, 7.8, 12.3], [-5.85, 5.85, 12.3], [-5.85, 5.85, 15.06], [-7.8, 7.8, 15.06], [-7.8, 7.8, 17.81], [-5.85, 5.85, 17.81], [-5.83, 5.88, 20.58], [-7.87, 7.85, 20.64], [-7.82, 3.81, 23.22], [-5.88, 6.0, 23.11], [-7.8, 11.7, 6.79], [-5.86, 9.74, 6.93], [-5.85, 9.76, 9.52], [-0.01, 0.0, 9.46], [-7.8, 11.7, 12.3], [-5.85, 9.75, 12.3], [-5.85, 9.75, 15.06], [-7.8, 11.7, 15.06], [3.9, 7.8, 17.81], [-5.85, 9.75, 17.81], [-5.85, 9.73, 20.54], [0.01, 0.0, 20.76], [-7.69, 7.98, 23.33], [-5.83, 9.75, 23.07], [-3.9, 7.8, 6.79], [-1.96, 5.84, 6.93], [-1.95, 5.85, 9.52], [-3.91, 7.81, 9.46], [-3.9, 7.8, 12.3], [-1.95, 5.85, 12.3], [-1.95, 5.85, 15.06], [-3.9, 7.8, 15.06], [-3.9, 7.8, 17.81], [-1.95, 5.85, 17.81], [-1.95, 5.85, 20.58], [-3.84, 7.79, 20.65], [-3.83, 4.0, 23.4], [-1.88, 5.74, 23.14], [-7.8, 3.9, 6.79], [-1.96, 9.74, 6.93], [-5.85, 1.95, 9.52], [-7.81, 3.9, 9.46], [-7.8, 3.9, 12.3], [-1.95, 9.75, 12.3], [-1.95, 9.75, 15.06], [-7.8, 3.9, 15.06], [-7.8, 3.9, 17.81], [-1.95, 9.75, 17.81], [-1.97, 9.75, 20.59], [-7.79, 3.89, 20.59], [-3.94, 7.65, 23.52], [-5.86, 2.01, 23.36], [-0.0, 3.9, 6.79], [-9.76, 5.84, 6.93], [-9.75, 5.85, 9.52], [-0.01, 3.9, 9.46], [0.0, 3.9, 12.3], [-9.75, 5.85, 12.3], [-9.75, 5.85, 15.06], [0.0, 3.9, 15.06], [0.0, 3.9, 17.81], [-9.75, 5.85, 17.81], [-9.72, 5.85, 20.63], [0.07, 3.85, 20.62], [-7.79, 11.69, 23.44], [-9.64, 5.8, 23.42], [-0.0, 7.8, 6.79], [1.95, 5.84, 6.93], [1.95, 5.85, 9.52], [-0.01, 7.81, 9.46], [0.0, 7.8, 12.3], [1.95, 5.85, 12.3], [1.95, 5.85, 15.06], [0.0, 7.8, 15.06], [0.0, 7.8, 17.81], [1.95, 5.85, 17.81], [1.92, 5.86, 20.64], [-0.02, 7.84, 20.59], [-0.1, 3.72, 23.3], [1.82, 5.99, 23.39], [-3.9, 3.9, 6.79], [-1.96, 1.94, 6.93], [-1.95, 1.95, 9.52], [-3.91, 3.9, 9.46], [-3.9, 3.9, 12.3], [-1.95, 1.95, 12.3], [-1.95, 1.95, 15.06], [-3.9, 3.9, 15.06], [-3.9, 3.9, 17.81], [-1.95, 1.95, 17.81], [-1.94, 1.95, 20.53], [-3.93, 3.91, 20.72], [-0.03, 7.94, 23.24], [-1.97, 1.97, 23.07], [-1.36, 1.95, 44.38], [-10.64, 4.88, 44.06], [2.45, 7.24, 44.03], [-8.15, 5.23, 43.08], [-7.04, 6.36, 42.78], [-9.7, 4.85, 42.8], [-0.5, 3.29, 42.25], [-3.07, 1.69, 42.27], [-10.19, 5.7, 41.48], [-7.61, 7.13, 41.44], [-2.53, 0.88, 40.95], [0.13, 2.5, 40.96], [-0.98, 1.33, 40.67], [0.39, 3.31, 39.64], [-8.57, 8.83, 39.63], [-8.55, 5.91, 39.07], [-1.58, 2.24, 37.9], [-10.52, 4.84, 37.33], [2.35, 7.14, 37.35], [-9.15, 6.84, 36.33], [-7.6, 7.25, 36.02], [-10.26, 5.68, 36.02], [0.06, 2.5, 35.52], [-2.49, 1.01, 35.53], [-9.64, 4.91, 34.71], [-7.09, 6.4, 34.71], [-3.11, 1.78, 34.22], [-0.45, 3.35, 34.21], [-2.0, 2.94, 33.91], [0.4, 3.23, 32.88], [-8.57, 8.74, 32.9], [-8.73, 6.15, 32.33], [-1.4, 2.01, 31.17], [-10.6, 4.92, 30.64], [2.33, 7.17, 30.6], [-8.2, 5.2, 29.58], [-7.08, 6.38, 29.32], [-9.77, 4.81, 29.3], [-0.62, 3.34, 28.69], [-3.05, 1.77, 28.74], [-10.34, 5.67, 28.03], [-7.71, 7.14, 28.03], [-2.56, 0.96, 27.4], [0.04, 2.54, 27.42], [-1.06, 1.43, 27.0], [0.52, 3.36, 26.16], [-8.43, 8.74, 26.09], [-8.68, 5.82, 25.89], [-3.96, 5.85, 44.38], [-1.54, 4.88, 44.06], [-4.05, 3.33, 44.03], [0.95, 5.23, 43.08], [2.06, 6.36, 42.78], [-0.6, 4.85, 42.8], [-3.1, 7.19, 42.25], [-5.67, 5.59, 42.27], [-1.09, 5.7, 41.48], [1.49, 7.13, 41.44], [-5.13, 4.78, 40.95], [-2.47, 6.4, 40.96], [-3.58, 5.23, 40.67], [-2.21, 7.21, 39.64], [0.53, 8.83, 39.63], [0.55, 5.91, 39.07], [-4.18, 6.14, 37.9], [-1.42, 4.84, 37.33], [-4.15, 3.24, 37.35], [-0.05, 6.84, 36.33], [1.51, 7.25, 36.02], [-1.15, 5.68, 36.02], [-2.54, 6.4, 35.52], [-5.09, 4.91, 35.53], [-0.54, 4.91, 34.71], [2.01, 6.4, 34.71], [-5.71, 5.68, 34.22], [-3.05, 7.25, 34.21], [-4.6, 6.85, 33.91], [-2.2, 7.14, 32.88], [0.53, 8.74, 32.9], [0.37, 6.15, 32.33], [-4.0, 5.91, 31.17], [-1.46, 5.06, 30.52], [-4.1, 3.26, 30.67], [0.94, 5.25, 29.42], [2.1, 6.39, 29.24], [-0.65, 4.91, 29.17], [-3.15, 7.2, 28.74], [-5.68, 5.7, 28.83], [-1.16, 5.77, 27.86], [1.57, 7.24, 27.95], [-5.19, 4.85, 27.51], [-2.6, 6.45, 27.38], [-3.65, 5.23, 27.15], [-2.45, 7.35, 26.09], [0.37, 8.71, 26.15], [0.9, 5.85, 25.82], [-6.56, 9.75, 44.38], [-4.14, 8.78, 44.06], [-6.65, 7.24, 44.03], [-1.65, 9.13, 43.08], [-4.44, 2.46, 42.78], [-3.2, 8.75, 42.8], [-9.6, 3.29, 42.25], [-8.27, 9.49, 42.27], [-3.69, 9.6, 41.48], [-5.01, 3.23, 41.44], [-7.73, 8.68, 40.95], [-5.07, 10.3, 40.96], [-6.18, 9.13, 40.67], [-8.71, 3.31, 39.64], [-5.97, 4.92, 39.63], [-5.95, 2.01, 39.07], [-6.78, 10.04, 37.9], [-4.02, 8.74, 37.33], [-6.75, 7.14, 37.35], [-6.55, 2.94, 36.33], [-5.0, 3.35, 36.02], [-3.75, 9.58, 36.02], [-5.14, 10.3, 35.52], [-7.7, 8.81, 35.53], [-3.14, 8.81, 34.71], [-4.49, 2.5, 34.71], [-8.31, 9.58, 34.22], [-9.55, 3.35, 34.21], [-7.2, 10.75, 33.91], [-8.71, 3.23, 32.88], [-5.97, 4.84, 32.9], [-6.13, 2.24, 32.33], [-6.6, 9.81, 31.17], [-4.04, 8.81, 30.65], [-6.85, 7.21, 30.64], [-1.62, 9.12, 29.62], [-4.41, 2.48, 29.34], [-3.19, 8.72, 29.32], [-9.68, 3.27, 28.75], [-8.24, 9.57, 28.72], [-3.68, 9.68, 28.09], [-5.03, 3.32, 28.1], [-7.65, 8.68, 27.47], [-5.1, 10.26, 27.5], [-6.06, 8.97, 27.33], [-8.72, 3.25, 26.16], [-6.15, 4.82, 26.26], [-5.93, 2.04, 25.93]], "largest_force_eV_per_A": 0.017}, "run_times": ["structure search with the learned potential PET-MAD and D3 (242 atoms): 812 s on 16 vCPUs (AMD EPYC).", "r²SCAN+rVV10 potentials and edges of a bulk crystal in our DFT code, 2 runs (2 to 32 atoms): 4 to 9 s each on 16 vCPUs (AMD EPYC).", "HSE06 band edges of a bulk crystal in our DFT code (2 atoms): 5 s on 16 vCPUs (AMD EPYC).", "HSE06 band edges of a bulk crystal in our DFT code (32 atoms): 20 s on 60 vCPUs (Intel Xeon).", "r²SCAN+rVV10 relaxation of a slab in our DFT code, 3 runs (98 to 242 atoms): 73 to 962 s each on 16 vCPUs (AMD EPYC).", "r²SCAN+rVV10 single point of a slab in our DFT code, 3 runs (98 to 242 atoms): 78 to 489 s each on 16 vCPUs (AMD EPYC, Intel Xeon)."]}